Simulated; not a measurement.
{"material": "I4₁/amd YSi₂(101) on P6₃/mmc Sc₂O₂S(0001)", "family": "metals on semiconductors and insulators", "design": {"substrate": "Sc2O2S", "film": "YSi2", "fit": 1}, "method": "One abrupt interface between two stoichiometric slabs in vacuum, at 0 K, with the film strained to the substrate. Indices are on the axes of each space group's standard setting. Each crystal was relaxed beforehand in r²SCAN+rVV10 in VASP. The learned potential PET-MAD ranked its faces and endings, and with D3 chose the arrangement, and but for magnetic metals and some other magnets set the film's thinning and inner displacements and each slab's far face, which DFT holds as they are. r²SCAN+rVV10 in our DFT code (PAW, 480 eV, dipole correction) relaxed up to 6 Å on each side of the interface, and the same atoms of each slab alone, for up to three pairs of endings. The values are those of the pair with the highest work of separation less the cost of its two cuts, which is the potential's less what the bare slabs gain in DFT. Band edges are those of the unstrained bulk crystals in HSE06, plus any spin–orbit shift from r²SCAN in VASP, lined up by the atoms' potentials in each slab's middle, and followed to the interface along any field there.", "check_against_measurements": {"summary": "The barriers were compared with published measurements on 249 pairs, whatever face was measured and with a pair's two barriers related by its measured gap, and were 0.45 eV off for electrons and 0.53 for holes (root mean square), with the largest misses on wide gaps. Their differences between two substrates under one metal beat predicting none, though for electrons only narrowly without the gaps of over 5 eV, but those between two metals on one substrate didn't: they were 0.44 eV off against 0.38, though 70% of those measured at 0.2 eV or more had the right sign. The works were compared with those of 62 pairs, mostly from liquid drops on ceramics or glass and then raised by 28% (the median by which the solid metals' calculated surface energies exceed their liquids' measured surface tensions), and were 0.76 J/m² too high on average, most of all on nitrides, SiC and diamond, and their differences were worse than predicting none (1.04 against 0.54 J/m²). The dipole is unchecked. Where two metals' barriers were calculated to differ by 0.65 eV or more, the measured difference was typically a third of that, so a ranking of metals is the calculation's, and may not hold in real contacts. The 25 electron barriers that were calculated at 0.6 eV or less, with 1.5 eV or more for holes, were 0.5 eV too low on average. About a fifth of the library was added after this comparison: most of its magnets, ordered alloys and semimetals, every crystal of over 24 atoms, and those with Pr, Nd or a noble gas. Eleven electron barriers with those metals, seven of them Cr's, were then 0.77 eV off, or 0.43 without Cr on BN, which was 2.2 eV too low. Three more were stopped unfinished.", "properties": {"electron barrier": {"bar": "missed, with an error in a change of substrate of 0.63 eV, against a bar of 0.40 and 1.31 for predicting no change", "least_change_taken_as_resolved": "0.65 eV"}, "hole barrier": {"bar": "missed, with an error in a change of substrate of 0.80 eV, against a bar of 0.40 and 1.71 for predicting no change", "least_change_taken_as_resolved": "0.8 eV"}}, "failed": {"a barrier's change between two metals on one substrate": "an error of 0.44 eV, against a bar of 0.40 and 0.38 for predicting no change", "work of separation": "an error in a change of 1.04 J/m², against a bar of 0.45 and 0.54 for predicting no change"}}, "known_limit": "Against measurements of liquid metals on crystals with a gap, this method's works of separation did worse than predicting no change. They are those of ideal, clean faces, and can be many times the measured ones, above all on diamond, SiC and nitrides.", "warnings": ["Nothing tests how far the two crystals would react in time, or whether this interface could be grown. Other faces, endings or oxygen contents can give very different values."], "caution": "Some of these results are doubtful; see the notes after them.", "substrate": {"formula": "Sc2O2S", "space_group": "P6_3/mmc", "lattice_lengths_A": [3.527, 3.527, 12.538], "face": "(0001)", "cells_in_the_ending": 1, "outer_planes_before_relaxing": "O, Sc at 0.5 Å, S at 2.3 Å", "on_the_relaxed_bare_face": "each element's outermost atom lies at a depth of 0.0 Å for O, 0.6 Å for Sc and 2.4 Å for S", "hse06_gap_eV": 3.24, "r2scan_rvv10_gap_without_spin_orbit_coupling_eV": 2.39, "spin_orbit_coupling_included": false, "bare_ionisation_energy_eV": 6.01, "bare_electron_affinity_eV": 2.77}, "film": {"formula": "YSi2", "space_group": "I4_1/amd", "lattice_lengths_A": [3.953, 3.953, 14.593], "face": "(101)", "cells_in_the_ending": 1, "outer_planes_before_relaxing": "Si, Y at 0.6 Å, Y at 1.6 Å, Si at 2.2 Å", "on_the_relaxed_bare_face": "each element's outermost atom lies at a depth of 0.0 Å for Si and 0.7 Å for Y", "note": "The lattice lengths are the unstrained crystal's, and the bare levels the strained film's.", "bare_work_function_eV": 3.66}, "fit": "4 cells of YSi₂(101) on 11 of Sc₂O₂S(0001), with [13-1] along [5-4-10], in 118.5 Å² and 261 atoms; the film is strained by +2.9% and −3.6% in the plane and +0.9% along its normal", "values": {"electron_barrier_eV": 0.53, "hole_barrier_eV": 2.71, "work_of_separation_J_per_m2": 0.85, "shortest_distance_across_A": 1.84, "interface_dipole_eV": 0.36}, "standard_errors": {"electron_barrier_eV": 0.2, "hole_barrier_eV": 0.2, "interface_dipole_eV": 0.2}, "definitions": {"electron_barrier_eV": "The substrate's conduction edge less the Fermi level.", "hole_barrier_eV": "The Fermi level less the substrate's valence edge.", "work_of_separation_J_per_m2": "The energy to part the interface into two relaxed slabs, with the film still strained.", "shortest_distance_across_A": "The shortest distance between an atom of the substrate and one of the film.", "interface_dipole_eV": "How far joining raises the film's levels against the substrate's, from where a common vacuum level puts them.", "standard_errors": "Rough allowances for tied endings, a field in a slab, charge in r²SCAN's bands or a semimetal's gap on the k-mesh. They aren't statistical, and leave out the method's own error."}, "search": ["the learned potential PET-MAD, with D3's dispersion, relaxed 48 placings of 3 pairs of endings, and has a work of separation of 1.11 J/m² for this one", "Sc₂O₂S ends, before relaxing and in one cell of its face, in O, Sc at 0.5 Å, S at 2.3 Å", "YSi₂ ends, before relaxing and in one cell of its face, in Si, Y at 0.6 Å, Y at 1.6 Å, Si at 2.2 Å"], "other_endings": ["in the same DFT with YSi₂ ending in Y, Si at 0.6 Å, Si at 1.3 Å, Si at 1.6 Å, which ranks 0.04 J/m² behind: electron barrier 0.42 eV, hole barrier 2.82 eV, dipole −0.38 eV and work of separation 0.86 J/m², with a bare work function of 2.81 eV for YSi₂ and Y–O nearest across (its joined cell's furthest atom, of Y, moved 0.40 Å; less sure, for charge in r²SCAN's own bands)", "in the same DFT with YSi₂ ending in Si, Si at 0.3 Å, Si at 1.0 Å, Y at 1.6 Å, which ranks 0.31 J/m² behind: electron barrier 0.86 eV, hole barrier 2.39 eV, dipole +1.15 eV and work of separation 0.55 J/m², with a bare work function of 4.77 eV for YSi₂ and Si–O nearest across (its joined cell's furthest atom, of Si, moved 0.62 Å)"], "bonding": "shortest distance across 1.84 Å (Si–O, the film's atom first); contacts within 1.17 times their covalent radii and 0.7 Å of both atoms' shortest: Si–O 2.5 per nm² at 1.84–1.90 Å, Y–O 4.2 per nm² at 2.18–2.61 Å, Si–Sc 1.7 per nm² at 2.67–3.22 Å", "structure": {"cell_A": [[-1.764, 9.164, 0.0], [-12.346, -3.055, 0.0], [0.0, 0.0, 48.0]], "symbols": "O Sc S Sc O O Sc S Sc O O Sc S Sc O O Sc S Sc O O Sc S Sc O O Sc S Sc O O Sc S Sc O O Sc S Sc O O Sc S Sc O O Sc S Sc O O Sc S Sc O O Sc S Sc O O Sc S Sc O O Sc S Sc O O Sc S Sc O O Sc S Sc O O Sc S Sc O O Sc S Sc O O Sc S Sc O O Sc S Sc O O Sc S Sc O O Sc S Sc O O Sc S Sc O O Sc S Sc O O Sc S Sc O O Sc S Sc O O Sc S Sc O O Sc S Sc O O Sc S Sc O O Sc S Sc O O Sc S Sc O O Sc S Sc O O Sc S Sc O Si Si Si Y Y Si Si Si Si Y Y Si Si Si Si Y Y Si Si Si Si Y Y Si Si Si Si Y Y Si Si Si Si Y Y Si Si Si Si Y Y Si Si Si Si Y Y Si Si Si Si Y Y Si Si Si Si Y Y Si Si Si Si Y Y Si Si Si Si Y Y Si Si Si Si Y Y Si Si Si Si Y Y Si Si Si Si Y Y Si Si Si Si Y Y Si", "substrate_atoms": 165, "positions_from_the_learned_potential_A": [[-10.58, 2.04, 7.19], [-8.82, 1.02, 7.77], [-10.59, -0.0, 9.55], [-8.82, 1.02, 11.34], [-10.59, 2.04, 11.86], [-8.82, 1.02, 13.49], [-10.58, 2.04, 14.01], [-10.58, 0.0, 15.8], [-10.58, 2.04, 17.6], [-8.82, 1.02, 18.12], [-10.58, 2.03, 19.81], [-8.82, 1.02, 20.25], [-10.62, -0.02, 22.24], [-8.89, 0.91, 23.96], [-10.89, 2.22, 24.57], [-12.35, 5.09, 7.19], [-10.59, 4.07, 7.77], [-12.35, 3.05, 9.55], [-10.59, 4.07, 11.34], [-12.35, 5.09, 11.86], [-10.58, 4.07, 13.49], [-12.35, 5.09, 14.01], [-12.35, 3.05, 15.8], [-12.35, 5.09, 17.6], [-10.58, 4.07, 18.12], [-12.34, 5.1, 19.79], [-10.58, 4.07, 20.24], [-12.36, 3.11, 22.09], [-10.54, 4.1, 23.82], [-12.2, 5.1, 24.74], [-7.06, 2.04, 7.19], [-5.3, 1.02, 7.77], [-7.06, -0.0, 9.55], [-5.29, 1.02, 11.34], [-7.06, 2.04, 11.86], [-5.29, 1.02, 13.49], [-7.05, 2.04, 14.01], [-7.05, 0.0, 15.8], [-7.05, 2.04, 17.6], [-5.29, 1.02, 18.12], [-7.08, 2.04, 19.78], [-5.3, 1.02, 20.22], [-7.05, -0.01, 22.05], [-5.26, 1.03, 23.71], [-7.0, 1.95, 24.39], [-8.82, 5.09, 7.19], [-7.06, 4.07, 7.77], [-8.82, 3.05, 9.55], [-7.06, 4.07, 11.34], [-8.82, 5.09, 11.86], [-7.05, 4.07, 13.49], [-8.82, 5.09, 14.01], [-8.82, 3.05, 15.8], [-8.82, 5.09, 17.6], [-7.05, 4.07, 18.12], [-8.82, 5.08, 19.79], [-7.05, 4.06, 20.23], [-8.84, 3.03, 22.18], [-7.05, 4.02, 23.86], [-8.87, 5.23, 24.6], [-8.82, -1.02, 7.19], [-8.82, 7.13, 7.77], [-10.59, 6.11, 9.55], [-8.82, 7.13, 11.34], [-8.82, -1.02, 11.86], [-8.82, 7.13, 13.49], [-8.82, -1.02, 14.01], [-10.58, 6.11, 15.8], [-8.82, -1.02, 17.6], [-8.82, 7.13, 18.12], [-8.83, -1.01, 19.8], [-8.81, 7.14, 20.22], [-10.53, 6.08, 22.08], [-8.69, 7.18, 23.77], [-8.58, -1.08, 24.39], [-3.53, 2.04, 7.19], [-1.77, 1.02, 7.77], [-3.53, -0.0, 9.55], [-1.77, 1.02, 11.34], [-3.53, 2.04, 11.86], [-1.76, 1.02, 13.49], [-3.53, 2.04, 14.01], [-3.53, 0.0, 15.8], [-3.53, 2.04, 17.6], [-1.76, 1.02, 18.12], [-3.53, 2.03, 19.75], [-1.77, 1.03, 20.21], [-3.56, -0.02, 22.01], [-1.89, 1.03, 23.7], [-3.64, 2.01, 24.46], [-5.29, 5.09, 7.19], [-3.53, 4.07, 7.77], [-5.3, 3.05, 9.55], [-3.53, 4.07, 11.34], [-5.3, 5.09, 11.86], [-3.53, 4.07, 13.49], [-5.29, 5.09, 14.01], [-5.29, 3.05, 15.8], [-5.29, 5.09, 17.6], [-3.53, 4.07, 18.12], [-5.31, 5.09, 19.77], [-3.54, 4.08, 20.22], [-5.3, 3.04, 22.04], [-3.42, 3.99, 23.79], [-5.18, 4.98, 24.26], [-5.29, -1.02, 7.19], [-5.3, 7.13, 7.77], [-7.06, 6.11, 9.55], [-5.29, 7.13, 11.34], [-5.3, -1.02, 11.86], [-5.29, 7.13, 13.49], [-5.29, -1.02, 14.01], [-7.05, 6.11, 15.8], [-5.29, -1.02, 17.6], [-5.29, 7.13, 18.12], [-5.29, -1.03, 19.77], [-5.28, 7.12, 20.21], [-7.05, 6.08, 22.09], [-5.26, 7.04, 23.71], [-5.16, -0.91, 24.6], [-12.35, -1.02, 7.19], [-10.59, -2.04, 7.77], [-1.77, 9.16, 9.55], [-10.59, -2.04, 11.34], [-12.35, -1.02, 11.86], [-10.58, -2.04, 13.49], [-12.35, -1.02, 14.01], [0.0, 0.0, 15.8], [-12.35, -1.02, 17.6], [-10.58, -2.04, 18.12], [-12.33, -1.01, 19.79], [-10.59, -2.04, 20.24], [-12.26, -2.98, 22.2], [-10.33, -2.13, 23.83], [-0.96, 2.53, 24.67], [-1.77, 5.09, 7.19], [-12.35, 1.02, 7.77], [-1.77, 3.05, 9.55], [-12.35, 1.02, 11.34], [-1.77, 5.09, 11.86], [-12.35, 1.02, 13.49], [-1.76, 5.09, 14.01], [-1.76, 3.05, 15.8], [-1.76, 5.09, 17.6], [-12.35, 1.02, 18.12], [-1.75, 5.1, 19.76], [-12.36, 1.03, 20.23], [-1.8, 3.07, 21.98], [-12.49, 1.08, 23.79], [-1.83, 5.17, 24.48], [-3.53, 8.15, 7.19], [-1.77, 7.13, 7.77], [-3.53, 6.11, 9.55], [-1.77, 7.13, 11.34], [-3.53, 8.15, 11.86], [-1.76, 7.13, 13.49], [-3.53, 8.15, 14.01], [-3.53, 6.11, 15.8], [-3.53, 8.15, 17.6], [-1.76, 7.13, 18.12], [-3.51, 8.16, 19.78], [-1.76, 7.13, 20.24], [-3.49, 6.09, 22.02], [-1.71, 7.13, 23.88], [-3.55, 8.09, 24.19], [-4.78, 7.4, 40.81], [-2.56, 8.17, 40.44], [-6.06, 0.61, 39.92], [-3.06, 0.79, 39.24], [-3.43, 6.29, 38.22], [-5.71, 0.34, 37.63], [-5.7, 8.11, 36.97], [-1.74, -0.26, 36.66], [-7.04, 1.38, 36.0], [-3.92, 1.51, 35.37], [-4.34, 7.02, 34.42], [-6.48, 1.03, 33.77], [-4.74, -0.41, 33.14], [-2.54, 0.39, 32.8], [-2.56, 8.12, 32.16], [-4.66, 2.14, 31.53], [-5.13, 7.68, 30.6], [-1.99, 7.8, 29.93], [-5.51, 0.22, 29.32], [-3.35, 1.09, 28.91], [-1.59, -0.34, 28.38], [-5.54, 2.91, 27.86], [-4.3, -0.95, 26.8], [-3.22, 8.43, 25.99], [-0.37, 1.29, 40.81], [-10.5, -1.0, 40.44], [-3.41, 3.67, 39.92], [-12.76, 0.79, 39.24], [-13.13, 6.29, 38.22], [-3.06, 3.39, 37.63], [-1.29, 2.0, 36.97], [-11.44, -0.26, 36.66], [-4.4, 4.44, 36.0], [-1.28, 4.56, 35.37], [-12.28, -2.15, 34.42], [-3.84, 4.09, 33.77], [-2.09, 2.65, 33.14], [-12.24, 0.39, 32.8], [-10.5, -1.05, 32.16], [-2.01, 5.19, 31.48], [-0.73, 1.57, 30.59], [-9.94, -1.43, 29.94], [-2.85, 3.36, 29.23], [-13.0, 1.08, 28.83], [-11.33, -0.48, 28.32], [-3.08, 5.97, 27.7], [-1.43, 2.13, 26.74], [-10.59, -0.79, 26.19], [-10.07, 1.29, 40.81], [-7.85, 2.06, 40.44], [-13.11, 3.67, 39.92], [-10.12, 3.85, 39.24], [-8.72, 0.18, 38.22], [-12.76, 3.39, 37.63], [-10.99, 2.0, 36.97], [-8.8, 2.79, 36.66], [-1.75, 7.49, 36.0], [-10.98, 4.56, 35.37], [-9.63, 0.91, 34.42], [-13.54, 4.09, 33.77], [-11.79, 2.65, 33.14], [-9.6, 3.45, 32.8], [-7.85, 2.01, 32.16], [-11.76, 5.17, 31.47], [-10.46, 1.56, 30.56], [-7.22, 1.65, 29.99], [-12.65, 3.38, 29.02], [-10.43, 4.08, 28.8], [-8.57, 2.68, 28.44], [-12.78, 5.67, 27.03], [-10.76, 1.99, 26.74], [-7.72, 2.21, 26.11], [-7.42, 4.34, 40.81], [-5.2, 5.11, 40.44], [-10.47, 6.72, 39.92], [-7.47, 6.9, 39.24], [-6.08, 3.23, 38.22], [-10.11, 6.45, 37.63], [-8.35, 5.06, 36.97], [-6.15, 5.85, 36.66], [-9.69, -1.67, 36.0], [-6.57, -1.54, 35.37], [-6.99, 3.96, 34.42], [-9.13, -2.02, 33.77], [-9.15, 5.7, 33.14], [-6.95, 6.5, 32.8], [-5.21, 5.06, 32.16], [-7.35, -0.94, 31.53], [-7.81, 4.62, 30.6], [-4.61, 4.74, 29.97], [-10.03, 6.32, 29.14], [-7.84, 7.14, 28.95], [-6.02, 5.78, 28.45], [-8.17, -0.18, 27.8], [-8.36, 5.07, 26.8], [-5.46, 5.32, 26.06]], "relaxed_positions_A": [[-10.58, 2.04, 7.19], [-8.82, 1.02, 7.77], [-10.59, -0.0, 9.55], [-8.82, 1.02, 11.34], [-10.59, 2.04, 11.86], [-8.82, 1.02, 13.49], [-10.58, 2.04, 14.01], [-10.58, 0.0, 15.8], [-10.58, 2.04, 17.6], [-8.82, 1.02, 18.12], [-10.58, 2.03, 19.78], [-8.82, 1.01, 20.29], [-10.63, -0.01, 22.22], [-8.95, 0.92, 24.02], [-10.9, 2.26, 24.57], [-12.35, 5.09, 7.19], [-10.59, 4.07, 7.77], [-12.35, 3.05, 9.55], [-10.59, 4.07, 11.34], [-12.35, 5.09, 11.86], [-10.58, 4.07, 13.49], [-12.35, 5.09, 14.01], [-12.35, 3.05, 15.8], [-12.35, 5.09, 17.6], [-10.58, 4.07, 18.12], [-12.35, 5.11, 19.76], [-10.58, 4.07, 20.27], [-12.35, 3.11, 22.07], [-10.53, 4.13, 23.86], [-12.14, 5.13, 24.71], [-7.06, 2.04, 7.19], [-5.3, 1.02, 7.77], [-7.06, -0.0, 9.55], [-5.29, 1.02, 11.34], [-7.06, 2.04, 11.86], [-5.29, 1.02, 13.49], [-7.05, 2.04, 14.01], [-7.05, 0.0, 15.8], [-7.05, 2.04, 17.6], [-5.29, 1.02, 18.12], [-7.09, 2.03, 19.74], [-5.3, 1.02, 20.25], [-7.05, -0.03, 22.0], [-5.3, 0.98, 23.69], [-7.01, 1.9, 24.36], [-8.82, 5.09, 7.19], [-7.06, 4.07, 7.77], [-8.82, 3.05, 9.55], [-7.06, 4.07, 11.34], [-8.82, 5.09, 11.86], [-7.05, 4.07, 13.49], [-8.82, 5.09, 14.01], [-8.82, 3.05, 15.8], [-8.82, 5.09, 17.6], [-7.05, 4.07, 18.12], [-8.81, 5.08, 19.76], [-7.04, 4.05, 20.27], [-8.83, 3.03, 22.16], [-7.06, 3.99, 23.91], [-8.86, 5.24, 24.55], [-8.82, -1.02, 7.19], [-8.82, 7.13, 7.77], [-10.59, 6.11, 9.55], [-8.82, 7.13, 11.34], [-8.82, -1.02, 11.86], [-8.82, 7.13, 13.49], [-8.82, -1.02, 14.01], [-10.58, 6.11, 15.8], [-8.82, -1.02, 17.6], [-8.82, 7.13, 18.12], [-8.84, -1.02, 19.76], [-8.81, 7.13, 20.25], [-10.52, 6.09, 22.05], [-8.65, 7.17, 23.81], [-8.52, -1.07, 24.37], [-3.53, 2.04, 7.19], [-1.77, 1.02, 7.77], [-3.53, -0.0, 9.55], [-1.77, 1.02, 11.34], [-3.53, 2.04, 11.86], [-1.76, 1.02, 13.49], [-3.53, 2.04, 14.01], [-3.53, 0.0, 15.8], [-3.53, 2.04, 17.6], [-1.76, 1.02, 18.12], [-3.52, 2.02, 19.73], [-1.77, 1.03, 20.25], [-3.54, -0.03, 21.99], [-1.95, 1.03, 23.8], [-3.74, 1.94, 24.42], [-5.29, 5.09, 7.19], [-3.53, 4.07, 7.77], [-5.3, 3.05, 9.55], [-3.53, 4.07, 11.34], [-5.3, 5.09, 11.86], [-3.53, 4.07, 13.49], [-5.29, 5.09, 14.01], [-5.29, 3.05, 15.8], [-5.29, 5.09, 17.6], [-3.53, 4.07, 18.12], [-5.31, 5.09, 19.73], [-3.54, 4.08, 20.26], [-5.3, 3.03, 22.0], [-3.3, 3.92, 23.95], [-5.14, 4.92, 24.23], [-5.29, -1.02, 7.19], [-5.3, 7.13, 7.77], [-7.06, 6.11, 9.55], [-5.29, 7.13, 11.34], [-5.3, -1.02, 11.86], [-5.29, 7.13, 13.49], [-5.29, -1.02, 14.01], [-7.05, 6.11, 15.8], [-5.29, -1.02, 17.6], [-5.29, 7.13, 18.12], [-5.28, -1.04, 19.73], [-5.26, 7.11, 20.25], [-7.04, 6.07, 22.08], [-5.26, 7.0, 23.74], [-5.15, -0.94, 24.54], [-12.35, -1.02, 7.19], [-10.59, -2.04, 7.77], [-1.77, 9.16, 9.55], [-10.59, -2.04, 11.34], [-12.35, -1.02, 11.86], [-10.58, -2.04, 13.49], [-12.35, -1.02, 14.01], [0.0, 0.0, 15.8], [-12.35, -1.02, 17.6], [-10.58, -2.04, 18.12], [-12.33, -1.02, 19.76], [-10.58, -2.04, 20.29], [-12.27, -2.96, 22.21], [-10.27, -2.11, 23.9], [-1.31, 2.72, 24.7], [-1.77, 5.09, 7.19], [-12.35, 1.02, 7.77], [-1.77, 3.05, 9.55], [-12.35, 1.02, 11.34], [-1.77, 5.09, 11.86], [-12.35, 1.02, 13.49], [-1.76, 5.09, 14.01], [-1.76, 3.05, 15.8], [-1.76, 5.09, 17.6], [-12.35, 1.02, 18.12], [-1.74, 5.1, 19.73], [-12.36, 1.03, 20.27], [-1.79, 3.07, 21.98], [-12.49, 1.09, 23.88], [-1.78, 5.29, 24.47], [-3.53, 8.15, 7.19], [-1.77, 7.13, 7.77], [-3.53, 6.11, 9.55], [-1.77, 7.13, 11.34], [-3.53, 8.15, 11.86], [-1.76, 7.13, 13.49], [-3.53, 8.15, 14.01], [-3.53, 6.11, 15.8], [-3.53, 8.15, 17.6], [-1.76, 7.13, 18.12], [-3.5, 8.17, 19.75], [-1.76, 7.12, 20.28], [-3.49, 6.08, 21.99], [-1.65, 7.21, 23.94], [-3.57, 8.05, 24.21], [-4.83, 7.44, 40.78], [-2.61, 8.21, 40.41], [-6.11, 0.66, 39.9], [-3.12, 0.83, 39.21], [-3.49, 6.33, 38.19], [-5.76, 0.38, 37.61], [-5.76, 8.15, 36.94], [-1.79, -0.22, 36.64], [-7.1, 1.42, 35.98], [-3.98, 1.55, 35.34], [-4.39, 7.06, 34.39], [-6.54, 1.08, 33.75], [-4.79, -0.36, 33.11], [-2.6, 0.44, 32.78], [-2.61, 8.16, 32.14], [-4.68, 2.15, 31.46], [-5.16, 7.7, 30.56], [-1.99, 7.81, 29.91], [-5.52, 0.22, 29.22], [-3.36, 1.09, 28.87], [-1.57, -0.34, 28.35], [-5.55, 2.91, 27.84], [-4.25, -0.97, 26.77], [-3.16, 8.44, 25.97], [-0.42, 1.33, 40.78], [-10.55, -0.95, 40.41], [-3.46, 3.71, 39.9], [-12.82, 0.83, 39.21], [-13.19, 6.33, 38.19], [-3.11, 3.44, 37.61], [-1.35, 2.04, 36.94], [-11.49, -0.22, 36.64], [-4.45, 4.48, 35.98], [-1.33, 4.61, 35.34], [-12.33, -2.11, 34.39], [-3.89, 4.13, 33.75], [-2.14, 2.69, 33.11], [-12.3, 0.44, 32.78], [-10.55, -1.0, 32.14], [-2.01, 5.21, 31.41], [-0.74, 1.6, 30.57], [-9.94, -1.43, 29.93], [-2.85, 3.36, 29.19], [-13.01, 1.1, 28.83], [-11.29, -0.42, 28.34], [-3.04, 5.97, 27.68], [-1.41, 2.14, 26.8], [-10.79, -0.69, 26.11], [-10.12, 1.33, 40.78], [-7.9, 2.1, 40.41], [-13.16, 3.71, 39.9], [-10.17, 3.89, 39.21], [-8.78, 0.22, 38.19], [-12.81, 3.44, 37.61], [-11.05, 2.04, 36.94], [-8.85, 2.83, 36.64], [-1.8, 7.53, 35.98], [-11.03, 4.61, 35.34], [-9.68, 0.95, 34.39], [-13.59, 4.13, 33.75], [-11.84, 2.69, 33.11], [-9.65, 3.49, 32.78], [-7.91, 2.05, 32.14], [-11.75, 5.19, 31.41], [-10.48, 1.6, 30.54], [-7.26, 1.61, 29.96], [-12.64, 3.39, 29.04], [-10.43, 4.09, 28.79], [-8.57, 2.68, 28.4], [-12.78, 5.78, 27.17], [-10.86, 2.07, 26.77], [-7.74, 2.2, 26.08], [-7.47, 4.39, 40.78], [-5.26, 5.16, 40.41], [-10.52, 6.77, 39.9], [-7.53, 6.94, 39.21], [-6.13, 3.28, 38.19], [-10.17, 6.49, 37.61], [-8.4, 5.1, 36.94], [-6.2, 5.89, 36.64], [-9.74, -1.63, 35.98], [-6.62, -1.5, 35.34], [-7.04, 4.0, 34.39], [-9.18, -1.98, 33.75], [-9.2, 5.75, 33.11], [-7.01, 6.55, 32.78], [-5.26, 5.11, 32.14], [-7.35, -0.93, 31.44], [-7.81, 4.66, 30.56], [-4.61, 4.74, 29.94], [-10.02, 6.33, 29.08], [-7.84, 7.15, 28.86], [-5.98, 5.78, 28.39], [-8.27, -0.18, 27.75], [-8.34, 5.05, 26.77], [-5.42, 5.29, 26.0]], "largest_force_eV_per_A": 0.066}, "notes_on_the_results": {"warnings": ["The Fermi level has reached r²SCAN's own conduction band, whose carriers hold it back, so the barriers are less sure. The edges are read just behind the relaxed atoms.", "The joined cell has rearranged, moving an atom of O in Sc₂O₂S by 1.5 Å, and another search could end elsewhere."]}, "run_times": ["structure search with the learned potential PET-MAD and D3 (261 atoms): 528 s on 16 vCPUs (AMD EPYC).", "r²SCAN+rVV10 potentials and edges of a bulk crystal in our DFT code (10 atoms): 7 s on 16 vCPUs (Intel Xeon).", "HSE06 band edges of a bulk crystal in our DFT code (10 atoms): 10 s on 16 vCPUs (AMD EPYC).", "r²SCAN+rVV10 relaxation of a slab in our DFT code, 7 runs (96 to 261 atoms): 50 to 1,029 s each on 16 vCPUs (AMD EPYC, Intel Xeon).", "r²SCAN+rVV10 single point of a slab in our DFT code, 3 runs (261 atoms): 364 to 560 s each on 60 vCPUs (Intel Xeon).", "r²SCAN+rVV10 single point of a slab in our DFT code, 4 runs (96 to 165 atoms): 110 to 237 s each on 16 vCPUs (Intel Xeon)."]}